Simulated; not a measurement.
{"formula": "Y2As4O9", "space_group": "P-1", "property": "elastic stiffness", "method": {"name": "r²SCAN, from the stresses under strains of about 1% with the atoms relaxed, at 0 K", "program": "dft", "known_error": "In our tests of r²SCAN on semiconductors and insulators without moments, the bulk modulus was typically 6% from the measured one (167 crystals), and the shear modulus 4%, mostly too high (57)."}, "notes": ["The constants are the independent ones, in Voigt's notation, with x along a and y in the plane of a and b.", "The first three moduli are a polycrystal's, as Hill's means of Reuss's and Voigt's bounds, and they give the sound speeds and the Debye temperature. The hydrostatic bulk modulus is a single crystal's, in the limit of zero pressure. The minimum conductivity is Cahill's estimate of what vibrations alone would carry in the same solid fully disordered, at high temperature, and isn't the crystal's.", "An elastically stable crystal can still have unstable vibrations.", "The remaining notes are on the crystal's structure and ground state.", "The gap in r²SCAN is typically 20 to 30% too narrow, by our tests."], "caution": "Some of these results are doubtful; see the notes after them.", "structure": {"cell": {"a": 6.7, "b": 7.444, "c": 9.613, "alpha": 95.73, "beta": 104.07, "gamma": 104.51}, "sites": [["Y", "2i", 0.2224, 0.0318, 0.409], ["Y", "2i", 0.2565, 0.5594, 0.3813], ["As", "2i", 0.1849, 0.2714, 0.0715], ["As", "2i", 0.2433, 0.4177, 0.7112], ["As", "2i", 0.3077, 0.8525, 0.7047], ["As", "2i", 0.3212, 0.743, 0.0846], ["O", "2i", 0.014, 0.729, 0.3332], ["O", "2i", 0.1001, 0.829, 0.0004], ["O", "2i", 0.1249, 0.6041, 0.645], ["O", "2i", 0.1274, 0.966, 0.6232], ["O", "2i", 0.1774, 0.5156, 0.1223], ["O", "2i", 0.2189, 0.247, 0.2528], ["O", "2i", 0.3427, 0.3743, 0.559], ["O", "2i", 0.3745, 0.8426, 0.2644], ["O", "2i", 0.4103, 0.8296, 0.5505]], "relaxed_in": "r²SCAN", "starting_structure": "a guess, made by putting other elements into another crystal's structure, and relaxing or resizing it with learned potentials"}, "values": {"bulk_modulus_GPa": 41.7, "shear_modulus_GPa": 29.3, "young_modulus_GPa": 71.2, "poisson_ratio": 0.22, "elastically_stable": true, "elastic_constants_GPa": {"C11": 135, "C12": 37.9, "C13": 13.5, "C22": 113, "C23": 13.8, "C33": 59.2, "C44": 26.7, "C55": 19.1, "C66": 39.4, "C14": -2.7, "C15": 0.8, "C16": -5.2, "C24": -8.0, "C25": -0.6, "C26": 0.7, "C34": -8.3, "C35": 13.8, "C36": -1.5, "C45": -0.2, "C46": 4.7, "C56": -4.5}, "density_g_per_cm3": 4.65, "hydrostatic_bulk_modulus_GPa": 34.8, "bulk_modulus_bounds_GPa": [34.8, 48.6], "shear_modulus_bounds_GPa": [25.4, 33.1], "universal_anisotropy_index": 1.9, "bulk_over_shear_modulus": 1.42, "young_moduli_along_x_y_z_GPa": [120, 98.4, 44.6], "linear_compressibilities_along_x_y_z_per_TPa": [4.12, 5.67, 19.0], "longitudinal_sound_speed_km_per_s": 4.16, "transverse_sound_speed_km_per_s": 2.51, "mean_sound_speed_km_per_s": 2.77, "debye_temperature_K": 337, "minimum_lattice_thermal_conductivity_W_per_m_K": 0.85}, "ground_state": {"method": "r²SCAN", "program": "dft", "energy_above_hull_meV_per_atom": 8, "magnetic_order": "none"}, "notes_on_the_results": {"notes": ["The crystal is so anisotropic that its polycrystal's bulk modulus, and what follows from that, is only a rough guide."]}, "run_times": {"this_property": ["r²SCAN relaxation in a fixed cell for the elastic constants, 13 runs (30 atoms, 60 k-points): from 35 s (5 steps) to 2.1 min (6 steps) on 16 vCPUs (AMD EPYC), summing to 13 min."]}}